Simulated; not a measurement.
{"material": "amorphous Si₇₂Ta₁₄Y₁₄ oxynitride with 22% N", "family": "silicate, aluminate and oxynitride glasses", "design": {"Al": 0, "Mg": 0, "Sr": 0, "La": 0, "Y": 14, "Sc": 0, "Ta": 14, "Ti": 0, "nitrogen": 22}, "nominal_atomic_percent": {"Si": 25.7, "Ta": 5.0, "Y": 5.0, "O": 50.16, "N": 14.15}, "method": "One small cell of this glass, which a learned potential quenched from the melt. r²SCAN in the DFT code relaxed the atoms without spin, in a cell whose volume the potential had set, and HSE06 was run on the result. A gap lies between a cell's highest filled and lowest empty levels at Γ, so tail and defect states count. The formation energy is from the elements' crystals and O₂ and N₂ molecules, with no correction. The quench is many orders of magnitude faster than any real melt's, and the glass has no hydrogen or pores, so a deposited film may be denser or lighter. This composition may crystallise, unmix or lose nitrogen when it is really melted.", "check_against_measurements": "None of these values has been checked against measurements.", "atoms_in_the_cell": {"N": 12, "O": 40, "Si": 21, "Ta": 4, "Y": 4}, "shows_crystalline_order": false, "formation_energy_ev_per_atom": -2.51, "r2scan_gap_ev": 2.671, "hse06_gap_ev": 3.708, "relaxation": {"converged": true, "steps": 11, "energy_change_ev": -0.204, "largest_force_left_ev_per_angstrom": 0.015}, "structure_from_the_learned_potential": {"cubic_cell_side_angstrom": 10.388, "positions_angstrom": {"N": [[10.196, 9.669, 8.341], [1.72, 4.853, 0.547], [9.813, 5.588, 8.94], [8.41, 0.989, 1.842], [8.088, 7.506, 4.097], [4.364, 4.877, 5.068], [1.746, 1.254, 4.163], [5.986, 1.417, 0.662], [3.907, 7.054, 7.008], [2.265, 2.6, 1.476], [9.665, 10.102, 4.15], [1.504, 1.049, 8.194]], "O": [[3.796, 6.744, 9.681], [1.414, 9.808, 6.081], [4.598, 3.912, 0.454], [6.15, 6.294, 1.195], [6.562, 1.694, 3.64], [2.893, 3.218, 8.997], [6.033, 6.955, 5.581], [4.116, 8.77, 3.959], [0.653, 7.49, 7.106], [0.714, 0.467, 1.844], [2.574, 2.788, 6.323], [8.367, 7.43, 6.918], [9.512, 8.715, 2.15], [3.402, 0.244, 2.174], [0.422, 3.277, 7.851], [9.934, 1.325, 6.12], [0.515, 7.478, 10.005], [8.353, 3.835, 7.434], [5.866, 5.054, 7.321], [0.287, 7.493, 4.453], [3.572, 5.858, 2.714], [1.666, 4.365, 3.426], [5.109, 8.927, 8.508], [10.014, 3.222, 1.917], [3.985, 2.556, 3.978], [4.196, 8.291, 1.394], [9.397, 2.011, 9.926], [7.916, 0.831, 7.815], [10.224, 5.253, 6.163], [2.574, 8.899, 8.426], [6.806, 4.432, 3.492], [8.071, 8.437, 9.477], [2.135, 6.11, 5.206], [6.25, 3.048, 8.891], [6.442, 2.821, 6.122], [6.002, 9.851, 2.407], [7.541, 3.514, 0.815], [9.836, 5.747, 1.36], [4.096, 0.713, 5.845], [6.881, 9.333, 5.8]], "Si": [[6.047, 2.995, 0.131], [4.932, 5.965, 6.309], [2.922, 5.246, 4.11], [0.548, 0.427, 5.113], [6.663, 0.938, 2.142], [1.153, 3.889, 1.939], [0.713, 6.608, 5.775], [9.806, 4.592, 7.605], [3.843, 7.848, 8.464], [4.41, 9.417, 2.547], [8.859, 2.475, 1.018], [2.092, 1.156, 2.416], [1.428, 9.79, 7.755], [7.447, 7.767, 5.622], [1.963, 2.594, 7.813], [0.337, 5.901, 0.008], [3.111, 1.755, 5.136], [2.922, 3.579, 0.197], [6.733, 3.724, 7.506], [9.483, 8.338, 3.782], [9.672, 10.341, 2.376]], "Ta": [[9.795, 1.182, 8.24], [5.623, 3.442, 4.438], [4.359, 6.467, 1.094], [9.546, 7.735, 8.53]], "Y": [[7.945, 5.919, 2.348], [4.623, 9.011, 5.954], [6.7, 10.062, 9.363], [7.757, 0.886, 5.531]]}}, "structure_relaxed_by_dft": {"cubic_cell_side_angstrom": 10.388, "positions_angstrom": {"N": [[10.189, 9.701, 8.3], [1.705, 4.85, 0.559], [9.835, 5.615, 8.933], [8.414, 0.975, 1.837], [8.094, 7.47, 4.089], [4.346, 4.845, 5.081], [1.761, 1.238, 4.135], [5.98, 1.384, 0.646], [3.925, 7.039, 7.026], [2.256, 2.586, 1.466], [9.683, 10.09, 4.147], [1.492, 1.06, 8.2]], "O": [[3.745, 6.77, 9.707], [1.456, 9.858, 6.077], [4.593, 3.889, 0.461], [6.1, 6.279, 1.16], [6.556, 1.71, 3.626], [2.895, 3.234, 8.987], [6.015, 6.948, 5.563], [4.087, 8.757, 3.942], [0.667, 7.531, 7.117], [0.723, 0.423, 1.831], [2.568, 2.767, 6.307], [8.349, 7.456, 6.94], [9.484, 8.702, 2.162], [3.421, 0.241, 2.156], [0.43, 3.277, 7.853], [9.937, 1.325, 6.1], [0.482, 7.505, 10.05], [8.374, 3.842, 7.448], [5.914, 5.059, 7.301], [0.3, 7.522, 4.465], [3.57, 5.905, 2.761], [1.661, 4.365, 3.425], [5.132, 8.895, 8.543], [10.022, 3.213, 1.896], [3.986, 2.576, 3.94], [4.224, 8.3, 1.38], [9.362, 2.007, 9.918], [7.913, 0.801, 7.794], [10.224, 5.281, 6.174], [2.633, 8.942, 8.377], [6.759, 4.452, 3.536], [8.109, 8.437, 9.532], [2.128, 6.123, 5.219], [6.27, 3.056, 8.911], [6.453, 2.796, 6.16], [6.014, 9.848, 2.438], [7.522, 3.501, 0.852], [9.775, 5.765, 1.357], [4.125, 0.732, 5.794], [6.878, 9.313, 5.747]], "Si": [[6.043, 2.974, 0.144], [4.937, 5.954, 6.311], [2.903, 5.255, 4.125], [0.564, 0.428, 5.097], [6.661, 0.932, 2.141], [1.164, 3.875, 1.936], [0.71, 6.641, 5.788], [9.824, 4.613, 7.611], [3.854, 7.837, 8.47], [4.421, 9.416, 2.557], [8.858, 2.467, 1.007], [2.098, 1.133, 2.392], [1.438, 9.801, 7.749], [7.441, 7.732, 5.623], [1.97, 2.597, 7.806], [0.305, 5.914, 0.025], [3.123, 1.765, 5.102], [2.913, 3.568, 0.194], [6.763, 3.726, 7.527], [9.482, 8.33, 3.79], [9.675, 10.321, 2.371]], "Ta": [[9.808, 1.223, 8.197], [5.627, 3.408, 4.488], [4.313, 6.478, 1.104], [9.565, 7.755, 8.565]], "Y": [[7.887, 5.934, 2.349], [4.604, 9.015, 5.93], [6.713, 10.034, 9.353], [7.771, 0.839, 5.542]]}}, "run_times": ["a learned potential's quench at 7 K/ps in LAMMPS, 4 melts to a run, 4 runs (398 atoms): 3,208 to 3,601 s each on 4 vCPUs (Intel Xeon).", "a learned potential's quench of 6 small cells in LAMMPS (81 atoms): 176 s on 4 vCPUs (Intel Xeon).", "r²SCAN relaxation, 6 runs (79 to 81 atoms): 52 to 84 s each on 16 vCPUs (AMD EPYC).", "r²SCAN single point, 6 runs (79 to 81 atoms): 6 to 10 s each on 16 vCPUs (AMD EPYC, Intel Xeon).", "HSE06 single point, 6 runs (79 to 81 atoms): 20 to 25 s each on 16 vCPUs (AMD EPYC)."]}